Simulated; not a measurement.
{"formula": "Sr2Pd3AuSi4", "space_group": "P-4m2", "property": "orbital make-up of the electronic states", "method": {"name": "r²SCAN, with Löwdin's projections of the states", "program": "our DFT code", "known_error": "In our tests on 61 crystals, our DFT code and VASP agreed within 0.05 eV on a centre and 1 point on a share nine times in ten, but another choice of orbitals often changes a share by 10 to 60% of itself, and typically moves a centre by 0.1 eV, or by 0.3 for an early metal's d and 0.7 for a metal's p."}, "notes": ["Our DFT code projects the states on free atoms' orbitals, made orthogonal by Löwdin's method, and our own script averages over energy, so counts and shares are approximate.", "A shell's centre is the mean energy of the middle 80% of its filled states, over all its element's atoms, and its marks are the means around their 10% and 90% points. Its count includes its share of the bonds, so a formally empty shell has one too.", "Energies are from the Fermi level, and states are counted down to −12 eV, or −17 for Si 3p. A shell may have gaps between its marks, so its centre is a mean and needn't be a level. Weight in a distant band can pull a mark far out, and the centre too.", "Densities of states are of both spins, and are converged to about 5%, except beside narrow peaks and in dips. Those at the Fermi level are averaged over about 0.1 eV, so beside a steep edge they take in its tail.", "The rest of the states lies in shells that aren't named, such as most elements' outer s, or in no orbital, as between the atoms. Most metals' empty p shells aren't projected on, so their neighbours' counts and shares take in part of that weight.", "The empty d shell of Sr is projected on for the shares, and not for the counts.", "The d shell of Sr is wide enough to take in part of the neighbours' states, so its weight at the Fermi level can be too high.", "These states are calculated without spin–orbit coupling, which would split Au 5d."], "values": {"filled_shells": {"Pd 4d": {"electrons_per_atom": 9.3, "centre_eV": -3.62, "lower_mark_eV": -5.3, "upper_mark_eV": -1.9}, "Au 5d": {"electrons_per_atom": 9.6, "centre_eV": -5.48, "lower_mark_eV": -6.7, "upper_mark_eV": -3.4}, "Si 3p": {"electrons_per_atom": 3.1, "centre_eV": -3.23, "lower_mark_eV": -6.5, "upper_mark_eV": -0.5}}, "states_at_the_fermi_level_per_eV_per_atom": 0.5, "mean_states_per_eV_per_atom_in_ranges_from_the_fermi_level": {"−1.5 to 0 eV": 0.57, "−0.3 to 0 eV": 0.53, "0 to 0.3 eV": 0.43, "0 to 1.5 eV": 0.33}, "shares_at_the_fermi_level_percent": {"Si 3p": 42, "Pd 4d": 22, "Sr 4d": 20, "Au 5d": 3, "the rest": 12}, "states_at_the_fermi_level_per_eV_per_atom_of_its_element": {"Sr 4d": 0.51, "Pd 4d": 0.37, "Au 5d": 0.15, "Si 3p": 0.53}}, "structure": {"cell": {"a": 4.344, "c": 9.957}, "sites": [["Sr", "2g", 0, 0.5, 0.2487], ["Pd", "1a", 0, 0, 0], ["Pd", "1b", 0.5, 0.5, 0], ["Pd", "1c", 0.5, 0.5, 0.5], ["Au", "1d", 0, 0, 0.5], ["Si", "2g", 0, 0.5, 0.6315], ["Si", "2g", 0, 0.5, 0.8788]], "relaxed_in": "r²SCAN", "starting_structure": "a guess, made by putting other elements into another crystal's structure, and relaxing or resizing it with learned potentials"}, "ground_state": {"method": "r²SCAN", "program": "our DFT code", "energy_above_hull_meV_per_atom": 14, "magnetic_order": "none"}, "notes_on_the_results": {"notes": ["Within 1.5 eV of the Fermi level the density of states, per eV and atom and averaged over about 0.1 eV, is highest (0.76) at −1.40 eV. It stays above half of that from −1.58 to +0.33 eV, which reaches beyond those 1.5 eV. Within 1.5 eV of the Fermi level it is lowest (0.23) at the upper end of that range."]}, "run_times": {"this_property": ["Our DFT code, r²SCAN single point with density of states, 2 runs (10 atoms, 256 k-points, 1,575-point k-mesh for the density of states): 22 to 26 s each on 16 vCPUs (AMD EPYC).", "Of these, the runs added for the analysis of the shells (methods run: r²SCAN) used 6.9 vCPU-minutes.", "Of these, the runs added for the analysis of the Fermi level (methods run: r²SCAN) used 5.9 vCPU-minutes.", "A calculation may also rest on runs that weren't added for it."]}}